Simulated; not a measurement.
{"material": "Fm-3m CaTe(100) on P-3m1 MgCl₂(0001)", "family": "junctions of semiconductors and insulators", "design": {"substrate": "MgCl2", "film": "CaTe", "fit": 1}, "method": "One abrupt interface between two stoichiometric slabs in vacuum, at 0 K, with the film strained to the substrate. Indices are on the axes of each space group's standard setting. Each crystal was relaxed beforehand in r²SCAN+rVV10 in VASP. The learned potential PET-MAD ranked its faces and endings, and with D3 chose the arrangement, and but for magnetic metals and some other magnets set the film's thinning and inner displacements and each slab's far face, which DFT holds as they are. r²SCAN+rVV10 in our DFT code (PAW, 480 eV, dipole correction) relaxed up to 6 Å on each side of the interface, and the same atoms of each slab alone, for up to three pairs of endings. The values are those of the pair with the highest work of separation less the cost of its two cuts, which is the potential's less what the bare slabs gain in DFT. Band edges are those of the unstrained bulk crystals in HSE06, plus any spin–orbit shift from r²SCAN in VASP, lined up by the atoms' potentials in each slab's middle, and followed to the interface along any field there.", "check_against_measurements": {"summary": "The valence offsets were compared with published measurements on 103 pairs, whatever face was measured, and the conduction offsets on 40, many of them derived from measured gaps. They were 0.91 and 0.93 eV off (root mean square). Half of the valence offsets were within 0.38 eV, but 19 missed by over 1 eV, and the worst by 3.9 eV. Sorted afterwards, those with a face that is said to be made neutral by a partly filled plane, or with a warning of a field, did no better than predicting no change, and those with a gap of over 6 eV were about 1.2 eV off. The work and the dipole are unchecked. About a fifth of the library was added after this comparison: most of its magnets, ordered alloys and semimetals, every crystal of over 24 atoms, and those with Pr, Nd or a noble gas.", "properties": {"valence offset": {"bar": "missed, with a mean error in a change of 0.92 eV, against a bar of 0.35 and 1.76 for predicting no change", "least_change_taken_as_resolved": "0.95 eV"}, "conduction offset": {"bar": "missed, with a mean error in a change of 0.70 eV, against a bar of 0.35 and 1.42 for predicting no change", "least_change_taken_as_resolved": "0.95 eV"}}}, "known_limit": "Our DFT code often warns that a k-mesh, which is shifted off Γ, lacks the crystal's symmetry. For 107 bulk crystals with that warning, the HSE06 gaps were within 0.1 eV of VASP's. Its effect on the slabs is untested.", "warnings": ["Nothing tests how far the two crystals would react in time, or whether this interface could be grown. Other faces, endings or oxygen contents can give very different values."], "substrate": {"formula": "MgCl2", "space_group": "P-3m1", "lattice_lengths_A": [3.615, 3.615, 5.845], "face": "(0001)", "cells_in_the_ending": 1, "outer_planes_before_relaxing": "Cl, Mg at 1.4 Å, Cl at 2.7 Å", "on_the_relaxed_bare_face": "each element's outermost atom lies at a depth of 0.0 Å for Cl and 1.4 Å for Mg", "hse06_gap_eV": 7.0, "r2scan_rvv10_gap_without_spin_orbit_coupling_eV": 6.38, "spin_orbit_coupling_included": false, "bare_ionisation_energy_eV": 8.92, "bare_electron_affinity_eV": 1.92}, "film": {"formula": "CaTe", "space_group": "Fm-3m", "lattice_lengths_A": [6.36, 6.36, 6.36], "face": "(100)", "cells_in_the_ending": 1, "outer_planes_before_relaxing": "CaTe, CaTe at 3.2 Å", "on_the_relaxed_bare_face": "each element's outermost atom lies at a depth of 0.0 Å for Te and 0.2 Å for Ca", "note": "The lattice lengths are the unstrained crystal's, and the bare levels the strained film's.", "hse06_gap_eV": 2.02, "r2scan_rvv10_gap_without_spin_orbit_coupling_eV": 1.9, "spin_orbit_coupling_included": true, "bare_ionisation_energy_eV": 4.67, "bare_electron_affinity_eV": 2.64}, "fit": "5 cells of CaTe(100) on 9 of MgCl₂(0001), with [001] along [1-100], in 101.8 Å² and 168 atoms; the film is strained by +2.3% and −1.6% in the plane and +0.1% along its normal", "values": {"valence_offset_eV": 4.45, "conduction_offset_eV": -0.53, "work_of_separation_J_per_m2": 0.18, "shortest_distance_across_A": 3.89, "interface_dipole_eV": 0.19, "alignment": "straddling (type I), with the lower conduction edge in CaTe and the higher valence edge in CaTe"}, "standard_errors": {}, "definitions": {"valence_offset_eV": "The film's valence edge less the substrate's.", "conduction_offset_eV": "The film's conduction edge less the substrate's.", "work_of_separation_J_per_m2": "The energy to part the interface into two relaxed slabs, with the film still strained.", "shortest_distance_across_A": "The shortest distance between an atom of the substrate and one of the film.", "interface_dipole_eV": "How far joining raises the film's levels against the substrate's, from where a common vacuum level puts them."}, "search": ["the learned potential PET-MAD, with D3's dispersion, relaxed 32 placings, and has a work of separation of 0.29 J/m² for this one", "MgCl₂ ends, before relaxing and in one cell of its face, in Cl, Mg at 1.4 Å, Cl at 2.7 Å", "CaTe ends, before relaxing and in one cell of its face, in CaTe, CaTe at 3.2 Å"], "other_endings": [], "bonding": "shortest distance across 3.89 Å (Te–Cl, the film's atom first); contacts within 1.17 times their covalent radii and 0.7 Å of both atoms' shortest: none", "structure": {"cell_A": [[0.0, 6.261, 0.0], [-16.266, -3.13, 0.0], [0.0, 0.0, 53.76]], "symbols": "Cl Mg Cl Cl Mg Cl Cl Mg Cl Cl Mg Cl Cl Mg Cl Cl Mg Cl Cl Mg Cl Cl Mg Cl Cl Mg Cl Cl Mg Cl Cl Mg Cl Cl Mg Cl Cl Mg Cl Cl Mg Cl Cl Mg Cl Cl Mg Cl Cl Mg Cl Cl Mg Cl Cl Mg Cl Cl Mg Cl Cl Mg Cl Cl Mg Cl Cl Mg Cl Cl Mg Cl Cl Mg Cl Cl Mg Cl Cl Mg Cl Cl Mg Cl Cl Mg Cl Cl Mg Cl Cl Mg Cl Cl Mg Cl Cl Mg Cl Cl Mg Cl Cl Mg Cl Cl Mg Cl Ca Te Ca Te Ca Te Ca Te Ca Te Ca Te Ca Te Ca Te Ca Te Ca Te Ca Te Ca Te Ca Te Ca Te Ca Te Ca Te Ca Te Ca Te Ca Te Ca Te Ca Te Ca Te Ca Te Ca Te Ca Te Ca Te Ca Te Ca Te Ca Te Ca Te", "substrate_atoms": 108, "positions_from_the_learned_potential_A": [[-12.66, 1.04, 7.05], [-14.47, -0.0, 8.43], [-14.46, 2.08, 9.79], [-12.65, 1.04, 12.88], [-14.46, -0.0, 14.25], [-14.46, 2.09, 15.62], [-12.65, 1.04, 18.73], [-14.46, -0.0, 20.1], [-14.46, 2.09, 21.46], [-12.65, 1.04, 24.53], [-14.46, -0.0, 25.85], [-14.45, 2.06, 27.26], [-9.04, 1.04, 7.05], [-10.85, -0.0, 8.43], [-10.85, 2.08, 9.79], [-9.04, 1.04, 12.88], [-10.84, 0.0, 14.25], [-10.84, 2.09, 15.62], [-9.04, 1.04, 18.73], [-10.84, 0.0, 20.1], [-10.84, 2.09, 21.46], [-9.04, 1.06, 24.54], [-10.85, 0.02, 25.88], [-10.85, 2.12, 27.28], [-10.85, 4.17, 7.05], [-12.66, 3.13, 8.43], [-12.66, -1.05, 9.79], [-10.84, -2.09, 12.88], [-12.65, 3.13, 14.25], [-12.65, -1.04, 15.62], [-10.84, -2.09, 18.73], [-12.65, 3.13, 20.1], [-12.65, -1.04, 21.46], [-10.83, -2.07, 24.54], [-12.65, 3.13, 25.85], [-12.66, -1.06, 27.26], [-5.43, 1.04, 7.05], [-7.24, -0.0, 8.43], [-7.23, 2.08, 9.79], [-5.42, 1.04, 12.88], [-7.23, -0.0, 14.25], [-7.23, 2.09, 15.62], [-5.42, 1.04, 18.73], [-7.23, -0.0, 20.1], [-7.23, 2.09, 21.46], [-5.42, 1.03, 24.53], [-7.23, 0.01, 25.87], [-7.22, 2.08, 27.27], [-7.23, 4.17, 7.05], [-9.04, 3.13, 8.43], [-9.04, -1.05, 9.79], [-7.23, 4.17, 12.88], [-9.04, 3.13, 14.25], [-9.04, -1.04, 15.62], [-7.23, 4.17, 18.73], [-9.04, 3.13, 20.1], [-9.04, -1.04, 21.46], [-7.24, 4.18, 24.54], [-9.04, 3.14, 25.89], [-9.04, -1.0, 27.29], [-1.81, 1.04, 7.05], [-3.62, -0.0, 8.43], [-3.62, 2.08, 9.79], [-1.81, 1.04, 12.88], [-3.61, -0.0, 14.25], [-3.61, 2.09, 15.62], [-1.81, 1.04, 18.73], [-3.61, -0.0, 20.1], [-3.61, 2.09, 21.46], [-1.8, 1.06, 24.55], [-3.62, 0.01, 25.88], [-3.62, 2.09, 27.28], [-3.62, 4.17, 7.05], [-5.43, 3.13, 8.43], [-5.43, 5.21, 9.79], [-3.61, 4.17, 12.88], [-5.42, 3.13, 14.25], [-5.42, 5.22, 15.62], [-3.61, 4.17, 18.73], [-5.42, 3.13, 20.1], [-5.42, 5.22, 21.46], [-3.6, 4.18, 24.54], [-5.42, 3.13, 25.85], [-5.42, 5.18, 27.27], [-14.46, -2.09, 7.05], [-0.01, 6.26, 8.43], [-0.0, 2.08, 9.79], [-14.46, -2.09, 12.88], [0.0, 0.0, 14.25], [-16.27, -1.04, 15.62], [-14.46, -2.09, 18.73], [0.0, 0.0, 20.1], [-16.27, -1.04, 21.46], [-14.47, -2.09, 24.52], [-16.26, -3.12, 25.89], [-16.26, -1.02, 27.29], [-0.0, 4.17, 7.05], [-1.81, 3.13, 8.43], [-1.81, 5.21, 9.79], [-0.0, 4.17, 12.88], [-1.81, 3.13, 14.25], [-1.81, 5.22, 15.62], [-0.0, 4.17, 18.73], [-1.81, 3.13, 20.1], [-1.81, 5.22, 21.46], [-0.01, 4.19, 24.54], [-1.81, 3.14, 25.9], [-1.81, 5.26, 27.3], [-15.05, -2.66, 46.55], [-15.06, 0.47, 46.71], [-15.05, 0.47, 43.51], [-15.06, -2.66, 43.46], [-15.06, -2.67, 40.31], [-15.06, 0.46, 40.31], [-15.06, 0.46, 37.12], [-15.06, -2.67, 37.12], [-15.06, -2.67, 33.91], [-15.06, 0.47, 33.98], [-15.06, 0.47, 30.84], [-15.06, -2.66, 30.77], [-5.3, 0.47, 46.55], [-5.3, 3.6, 46.71], [-5.29, 3.6, 43.51], [-5.3, 0.47, 43.46], [-5.3, 0.46, 40.31], [-5.3, 3.59, 40.31], [-5.3, 3.59, 37.12], [-5.3, 0.46, 37.12], [-5.3, 0.47, 33.91], [-5.3, 3.6, 33.97], [-5.29, 3.61, 30.83], [-5.29, 0.49, 30.77], [-2.04, 3.6, 46.55], [-2.04, 0.47, 46.71], [-2.04, 0.47, 43.51], [-2.04, 3.6, 43.46], [-2.05, 3.59, 40.31], [-2.05, 0.46, 40.31], [-2.05, 0.46, 37.12], [-2.05, 3.59, 37.12], [-2.05, 3.59, 33.91], [-2.05, 0.46, 33.97], [-2.04, 0.45, 30.82], [-2.05, 3.58, 30.78], [-11.8, 0.47, 46.55], [-11.8, 3.6, 46.71], [-11.8, 3.6, 43.51], [-11.8, 0.47, 43.46], [-11.81, 0.46, 40.31], [-11.81, 3.59, 40.31], [-11.81, 3.59, 37.12], [-11.81, 0.46, 37.12], [-11.8, 0.46, 33.91], [-11.81, 3.6, 33.98], [-11.8, 3.6, 30.83], [-11.8, 0.47, 30.77], [-8.55, 3.6, 46.55], [-8.55, 0.47, 46.71], [-8.55, 0.47, 43.51], [-8.55, 3.6, 43.46], [-8.56, 3.59, 40.31], [-8.56, 0.46, 40.31], [-8.56, 0.46, 37.12], [-8.56, 3.59, 37.12], [-8.55, 3.59, 33.91], [-8.55, 0.46, 33.98], [-8.55, 0.45, 30.83], [-8.55, 3.59, 30.78]], "relaxed_positions_A": [[-12.66, 1.04, 7.05], [-14.47, -0.0, 8.43], [-14.46, 2.08, 9.79], [-12.65, 1.04, 12.88], [-14.46, 0.0, 14.25], [-14.46, 2.09, 15.62], [-12.65, 1.04, 18.73], [-14.46, 0.0, 20.1], [-14.46, 2.09, 21.46], [-12.64, 1.04, 24.5], [-14.46, 0.0, 25.85], [-14.45, 2.07, 27.23], [-9.04, 1.04, 7.05], [-10.85, -0.0, 8.43], [-10.85, 2.08, 9.79], [-9.04, 1.04, 12.88], [-10.84, 0.0, 14.25], [-10.84, 2.09, 15.62], [-9.04, 1.04, 18.73], [-10.84, 0.0, 20.1], [-10.84, 2.09, 21.46], [-9.04, 1.06, 24.52], [-10.85, 0.01, 25.89], [-10.85, 2.12, 27.26], [-10.85, 4.17, 7.05], [-12.66, 3.13, 8.43], [-12.66, -1.05, 9.79], [-10.84, -2.09, 12.88], [-12.65, 3.13, 14.25], [-12.65, -1.04, 15.62], [-10.84, -2.09, 18.73], [-12.65, 3.13, 20.1], [-12.65, -1.04, 21.46], [-10.83, -2.07, 24.51], [-12.65, 3.13, 25.86], [-12.66, -1.06, 27.24], [-5.43, 1.04, 7.05], [-7.24, -0.0, 8.43], [-7.23, 2.08, 9.79], [-5.42, 1.04, 12.88], [-7.23, 0.0, 14.25], [-7.23, 2.09, 15.62], [-5.42, 1.04, 18.73], [-7.23, 0.0, 20.1], [-7.23, 2.09, 21.46], [-5.42, 1.04, 24.5], [-7.23, 0.01, 25.87], [-7.22, 2.08, 27.24], [-7.23, 4.17, 7.05], [-9.04, 3.13, 8.43], [-9.04, -1.05, 9.79], [-7.23, 4.17, 12.88], [-9.04, 3.13, 14.25], [-9.04, -1.04, 15.62], [-7.23, 4.17, 18.73], [-9.04, 3.13, 20.1], [-9.04, -1.04, 21.46], [-7.24, 4.18, 24.5], [-9.03, 3.14, 25.9], [-9.04, -1.0, 27.26], [-1.81, 1.04, 7.05], [-3.62, -0.0, 8.43], [-3.62, 2.08, 9.79], [-1.81, 1.04, 12.88], [-3.61, 0.0, 14.25], [-3.61, 2.09, 15.62], [-1.81, 1.04, 18.73], [-3.61, 0.0, 20.1], [-3.61, 2.09, 21.46], [-1.8, 1.06, 24.52], [-3.62, 0.01, 25.87], [-3.62, 2.09, 27.25], [-3.62, 4.17, 7.05], [-5.43, 3.13, 8.43], [-5.43, 5.21, 9.79], [-3.61, 4.17, 12.88], [-5.42, 3.13, 14.25], [-5.42, 5.22, 15.62], [-3.61, 4.17, 18.73], [-5.42, 3.13, 20.1], [-5.42, 5.22, 21.46], [-3.6, 4.18, 24.51], [-5.42, 3.13, 25.85], [-5.42, 5.19, 27.23], [-14.46, -2.09, 7.05], [-0.01, 6.26, 8.43], [-0.0, 2.08, 9.79], [-14.46, -2.09, 12.88], [0.0, 0.0, 14.25], [-16.27, -1.04, 15.62], [-14.46, -2.09, 18.73], [0.0, 0.0, 20.1], [-16.27, -1.04, 21.46], [-14.47, -2.09, 24.5], [-16.26, -3.12, 25.89], [-16.26, -1.02, 27.25], [-0.0, 4.17, 7.05], [-1.81, 3.13, 8.43], [-1.81, 5.21, 9.79], [0.0, 4.17, 12.88], [-1.81, 3.13, 14.25], [-1.81, 5.22, 15.62], [0.0, 4.17, 18.73], [-1.81, 3.13, 20.1], [-1.81, 5.22, 21.46], [-0.01, 4.19, 24.51], [-1.81, 3.14, 25.9], [-1.81, 5.26, 27.26], [-15.05, -2.66, 46.61], [-15.05, 0.47, 46.78], [-15.05, 0.47, 43.58], [-15.05, -2.66, 43.53], [-15.06, -2.67, 40.38], [-15.06, 0.46, 40.38], [-15.06, 0.46, 37.19], [-15.06, -2.67, 37.19], [-15.06, -2.66, 33.99], [-15.06, 0.47, 34.05], [-15.06, 0.47, 30.96], [-15.06, -2.66, 30.8], [-5.29, 0.47, 46.61], [-5.29, 3.6, 46.78], [-5.29, 3.6, 43.58], [-5.29, 0.47, 43.53], [-5.3, 0.46, 40.38], [-5.3, 3.59, 40.38], [-5.3, 3.59, 37.19], [-5.3, 0.46, 37.19], [-5.3, 0.47, 33.99], [-5.3, 3.6, 34.05], [-5.3, 3.61, 30.96], [-5.3, 0.48, 30.8], [-2.04, 3.6, 46.61], [-2.04, 0.47, 46.78], [-2.03, 0.47, 43.58], [-2.04, 3.6, 43.53], [-2.04, 3.59, 40.38], [-2.04, 0.46, 40.38], [-2.04, 0.46, 37.19], [-2.04, 3.59, 37.19], [-2.04, 3.59, 33.99], [-2.04, 0.46, 34.04], [-2.04, 0.45, 30.96], [-2.04, 3.58, 30.8], [-11.8, 0.47, 46.61], [-11.8, 3.6, 46.78], [-11.79, 3.6, 43.58], [-11.8, 0.47, 43.53], [-11.8, 0.46, 40.38], [-11.8, 3.59, 40.38], [-11.8, 3.59, 37.19], [-11.8, 0.46, 37.19], [-11.8, 0.46, 33.99], [-11.8, 3.59, 34.04], [-11.8, 3.59, 30.96], [-11.8, 0.46, 30.8], [-8.54, 3.6, 46.61], [-8.55, 0.47, 46.78], [-8.54, 0.47, 43.58], [-8.55, 3.6, 43.53], [-8.55, 3.59, 40.38], [-8.55, 0.46, 40.38], [-8.55, 0.46, 37.19], [-8.55, 3.59, 37.19], [-8.55, 3.59, 33.99], [-8.55, 0.46, 34.04], [-8.55, 0.45, 30.96], [-8.55, 3.58, 30.8]], "largest_force_eV_per_A": 0.018}, "run_times": ["structure search with the learned potential PET-MAD and D3 (168 atoms): 143 s on 16 vCPUs (AMD EPYC).", "r²SCAN+rVV10 potentials and edges of a bulk crystal in our DFT code, 2 runs (2 to 3 atoms): 4 s each on 16 vCPUs (AMD EPYC).", "HSE06 band edges of a bulk crystal in our DFT code, 2 runs (2 to 3 atoms): 4 to 5 s each on 16 vCPUs (AMD EPYC).", "r²SCAN+rVV10 relaxation of a slab in our DFT code, 3 runs (60 to 168 atoms): 49 to 761 s each on 16 vCPUs (AMD EPYC, Intel Xeon).", "r²SCAN+rVV10 single point of a slab in our DFT code, 3 runs (60 to 168 atoms): 43 to 285 s each on 16 vCPUs (Intel Xeon)."]}